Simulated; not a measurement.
{"property": "local vibrational modes of a defect", "host": "α-quartz SiO₂", "formula": "SiO2", "defect": "Al on a site of Si paired with an interstitial K", "symbol": "Al_Si–K_i", "charge": "0", "space_group_of_the_host": "P3_221", "series": ["Local modes of Al on a site of Si paired with another defect, in α-quartz SiO₂", "Local modes of Al_Si–K_i in α-quartz SiO₂, by charge", "Local modes of Al_Si–K_i(0) across hosts"], "method": "Every value is calculated by DFT, and not measured, in the plane-wave PAW program VASP 6.6.1, and is in the meta-GGA r²SCAN unless it's under another method's name. The cell has 72 sites, on the lattice of r²SCAN in our DFT code, with one mean-value k-point, a cutoff of 500 eV and the PAW files Al, K_sv_GW, O_GW_new and Si. Each run began with a rough one in PBEsol. The form and spin that it starts from were the lowest at this charge in HSE06, in a search of many sites, shapes and spins in our DFT code, on an earlier build, in which this charge is stable for some Fermi levels. That leaves out states whose carrier spreads into the host's bands. Such a search misses a lower form in about 4% of cases. r²SCAN relaxed that start, and moved the light atom (Al#1) by ±0.02 Å along three axes. The other force constants began as the perfect supercell's in r²SCAN, with guessed springs for new bonds. Those that a local mode needs were then calculated, by further moves along it, until at least 95% of it lay along calculated moves. That analysis is by our own code. To compare methods, the screened hybrid HSE06 and the GGAs PBEsol and RPBE were each set to relax the defect in that cell, and to move one light atom there along its stiffest axis. All keep that one lattice. Each method's own would change its values. There is no dispersion term, spin–orbit coupling, temperature or zero-point expansion of the lattice.", "lab_check": "For modes of heavier atoms, r²SCAN passed a check against 45 measured lines in semiconductors, with none in an oxide. It found no mode for one. Its harmonic values of the rest were 2.0% off on average and 9% at worst, and its changes between defects in one host were 8% off, with the right sign in 269 of the 270 that were over 3%. HSE06 was about 2% off, and PBEsol and RPBE 3 to 4% too low. Over both H and heavier atoms, 45 isotope shifts were 4.6% off. Most of the measured lines were read in abstracts, reviews and tables, and no mode in a gap of the host's bands was among them.", "known_error": "In 95 defects in oxides, nitrides and other crystals with wide gaps, a cell of about twice this size changed local modes by 0.5% on average and 2.6% at most, but for one that relaxed otherwise. A 2×2×2 k-mesh changed those of about 120 defects by 0.2% on average and 3% at most. Harder PAW files at 950 eV changed 115 defects' modes by 0.5% on average and 7% at most. Moving every atom changed three defects' by at most 0.2%. A mode near a band's edge can count as local in one cell and not in another, and one can be missed if it's weakly localised, above all in a gap, or if it lies mostly on a displaced neighbour. Under 1,000 cm⁻¹ HSE06's values, which come from its forces, are now and then rough. ", "definitions": "A local mode here lies outside the perfect crystal's phonon bands (over 1% above their top, or in a gap and 2.5% clear of them), and has at least 30% of its kinetic energy on the light atoms and their neighbours. The defect's other atoms may have modes of their own, which are given apart, and only where they were calculated and lie over 2% above the bands. The point group is that of the atoms within about 3 Å of the defect, to 0.05 Å. Modes that it makes degenerate are given as one, at their mean, since the cell's shape and its k-points can split them, and can lower the point group too. Wavenumbers are harmonic unless they're called anharmonic, and are for each element's commonest isotope. Whether a mode shows in infrared absorption or Raman scattering isn't calculated. A light atom's force constants and own wavenumbers are with every other atom held, along its three principal axes, and aren't lines of a spectrum. Its quartiles are those of the wavenumbers among which its kinetic energy along that axis is shared once all atoms move. Inside the host's bands these are rough, since they rest mostly on the perfect crystal's force constants, and are no sharp lines. A small v is a vacancy.", "structure_in_r²SCAN": {"shape": "One K lies between the sites, with 8 O at 2.39 to 2.90 Å, 1 Al at 2.84 Å and 1 Si at 2.91 Å. One Al lies 0.49 Å from a 4-fold site of Si, with 4 O at 1.70 to 1.77 Å. Those two atoms are 2.84 Å apart.", "point_group": "C1", "atoms_Å": {"Al#1": "0.000 0.000 0.000", "O#2": "1.418 0.424 0.838", "O#3": "-0.812 1.230 -0.885", "O#4": "0.412 -1.288 -1.124", "O#5": "-1.179 -0.716 1.111", "O#6": "2.527 0.231 3.168", "K#7": "-1.917 -1.807 -1.062"}, "largest_force_left_eV/Å": 0.007}, "electrons_in_r²SCAN": {"net_spin_μB": 0, "least_gap_within_one_spin_at_the_k_point_eV": 6.7, "energies_of_other_net_spins_above_it_unrelaxed_eV": {"2 μB": 6.9}}, "top_of_the_host's_phonon_bands_in_r²SCAN": "1226 cm⁻¹, from the force constants of a perfect cell of 144 sites. Those lack the long-range field of the longest longitudinal optical waves, which may lie higher, or in a gap. Without that field a gap among the optical bands can also close, and a mode in it then isn't listed.", "local_modes": "In r²SCAN none was found about Al#1, whose motion is shared among the host's own modes, or only weakly localised.", "light_atoms_in_r²SCAN": [{"atom": "Al#1", "neighbours_Å": {"O#2": 1.701, "O#3": 1.719, "O#4": 1.758, "O#5": 1.771}, "principal_axes": [{"axis": "-0.84 0.04 -0.55", "force_constant_eV/Å²": 41.7, "own_wavenumber_cm⁻¹": 648, "quartiles_cm⁻¹": [340, 610, 800]}, {"axis": "0.08 0.99 -0.06", "force_constant_eV/Å²": 27.9, "own_wavenumber_cm⁻¹": 530, "quartiles_cm⁻¹": [260, 480, 680]}, {"axis": "0.54 -0.10 -0.83", "force_constant_eV/Å²": 23.2, "own_wavenumber_cm⁻¹": 484, "quartiles_cm⁻¹": [290, 420, 600]}]}], "own_wavenumber_of_Al#1_along_its_stiffest_axis": {"by_method_cm⁻¹": {"r²SCAN": 648, "HSE06": 649, "PBEsol": 628, "RPBE": 625}, "methods'_range_as_%_of_their_mean": 3.6}, "bonds_by_method_Å": {"mean from Al#1 to O#2, O#3 and O#4": {"r²SCAN": 1.726, "HSE06": 1.723, "PBEsol": 1.732, "RPBE": 1.738}}, "host_crystal": {"primitive_cell_Å": ["4.9192 0.0000 0.0000", "-2.4596 4.2602 0.0000", "0.0000 0.0000 5.4160"], "supercell_matrices": {"72 sites": [[-1, -2, -1], [1, 2, -1], [2, 0, -1]]}}, "run_times": ["r²SCAN relaxation, force constants and local modes, in VASP, in the small cell (73 atoms): 4,175 s on 16 vCPUs (AMD EPYC).", "HSE06 relaxation and displacements, in VASP, in the small cell (73 atoms): 3,410 s on 16 vCPUs (Intel Xeon).", "PBEsol relaxation and displacements, in VASP, in the small cell (73 atoms): 409 s on 16 vCPUs (Intel Xeon).", "RPBE relaxation and displacements, in VASP, in the small cell (73 atoms): 487 s on 16 vCPUs (AMD EPYC).", "r²SCAN single point at another spin, in VASP, in the small cell (73 atoms): 125 s on 16 vCPUs (AMD EPYC)."]}